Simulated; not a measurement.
{"film": "amorphous Ga–Zn oxide (Ga:Zn = 1:5)", "defect": "one F in place of an O", "series": "F atoms in place of O in amorphous Ga–Zn oxide (Ga:Zn = 1:5), from site to site", "method": "Plane-wave PAW DFT in our DFT code, at the one k-point (¼, ¼, ¼) and at the film's own fixed lattice. r²SCAN found the structures, with the middle of a smooth cutoff at 330 eV in the searches and then at 540 eV. HSE06, DD-PBE0 and HISS are single points at those structures, at 510 eV. DD-PBE0 has 1/ε∞ = 0.288 of exact exchange, by the film's calculated ε∞, and HISS is a double range-separated hybrid. An even number of electrons was relaxed without spin, and then tested for a lower magnetic state in r²SCAN, but not in the hybrids. \"HSE06, relaxed\" is no single point, but has each structure converged again in HSE06. At each charge DFT relaxed starting structures about the site. Where a first round of those gave a form of the wanted sort, with an even number of electrons, a learned potential proposed more. The lowest form of that sort was taken, which needn't be the lowest in the cell. Where hops were searched, it then settled, step by step, into any lower minimum that it reaches with its charge kept, either over less than 0.2 eV or, if that minimum is no hop away, by a way no higher than its lowest hop. The film wasn't annealed about it. At +1 it's the ion F⁻ at the chosen O's site, or within 2.5 Å of it. At −1, r²SCAN searched for a form that traps two further electrons on metals, of which one lies within 4.2 Å of that site or of the ion. Where there is none, or the level (+1/−1) lies over the conduction edge, it's a shallow donor as far as this search shows, and any such trap is at most metastable. Its starts had the ion at or beside its site, so that form and level are for an ion that has had no time to diffuse away. Parting into a neutral vacancy and a distant ion is often lower, and is estimated apart, where both were calculated. That adds the vacancy's formation energy to that of the added ion that is its cell's lowest in r²SCAN, with no interaction or barrier. Charge 0 wasn't searched, since all three traps of one electron that we tested gave it to the band in a larger cell. A hop moves the defect by over 1.5 Å, or changes which anions are bonded to each other. It keeps its charge all the way, and in r²SCAN has a barrier back of at least 0.15 eV. Ways on which the charge leaves for a band weren't aimed at, and don't count. A move of under 2.5 Å counts only if the ion both loses a metal and gains one. Changing places with an O was hardly searched. A hop may only cross the void that it's in, and leaving that can take several times as much, so the lowest doesn't show how mobile it is. Its hops were aimed at places between the film's atoms. Most leave its own site vacant, though an O may move in. Those by way of a second vacancy, which may be far lower, weren't searched. A hop's barrier is r²SCAN's highest saddle over the start, with no zero-point energy or correction for images. Where it has several, those within 0.1 eV of that one were tested too, and some lower ones, as where its prefactor is large. Its rate adds the waiting time over any of them that lengthens the wait by a quarter or more in some method. An untested one may still be the slowest. A rate is along that one way, and counts no time in any minimum but the start. A hop's end may fall further. A single hop may be undone, so these aren't the activation energies of diffusion. Climbing-image nudged elastic bands (NEBs) ran towards the likeliest neighbouring minima. A saddle was sought at each hump, and any that converged was relaxed down both sides, until saddles, or NEBs with no hump, joined the two ends, or a few rounds had run. The lowest hops found are given, with each sort of end in turn. Rates are from harmonic transition-state theory with quantum modes and no thermal expansion, times Skodje and Truhlar's tunnelling factor for a parabolic barrier. A prefactor is one saddle's rate divided by exp(−barrier/kT), so it includes the zero-point energy, which the barrier leaves out. Every method's rate has r²SCAN's prefactor, in which any other mode within 15 cm⁻¹ of zero counts as 15. The modes are the whole cell's, at the lower cutoff. Structures and charges are r²SCAN's. A way that was still unjoined after a few rounds of NEBs was dropped, unless those put it under every joined hop, in which case more were run. In, Ga and Zn count as bonded to O, F or N within 2.65, 2.35 and 2.5 Å, and to Cl within 0.35 more. Two anions are bonded within 2.1 Å, or 2.3 with Cl. A metal's count of O leaves out an added O₂. Its bond to O is broken or made if it passes that length by 0.15 Å on both sides.", "film's_making": "The film is modelled by 7 cubic, periodic and stoichiometric cells of 150 atoms, with no surface and no hydrogen of their own. A learned potential cooled each from a melt, at 30 K/ps from 1,900 to 700 K, at no pressure. Most compositions were cooled more slowly, but those like this one then tend to crystallise. 1 more of this film's cells was dropped for beginning to crystallise. r²SCAN relaxed the cells to zero pressure, though a cube keeps a shear stress of about 1 GPa, and aged them: it put a vacancy (neutral, and +2) or a proton at each O, or a hydride beside each metal atom, relaxed, undid that and relaxed again, and kept any form that was over 0.04 eV lower with no O–O or metal–metal bond. A wider search can still find lower ones. A sputtered or ALD film isn't made so, and its structure may differ.", "known_errors": "At 14 sites of seven such defects in two compositions, r²SCAN's search was repeated with about twice the starts and paths. Two, of F and Cl in an O's place, found lower starts and hadn't ended. Of the others' 14 lowest barriers, eight stayed within 0.05 eV, and six fell, by 3 to 23%, so a lower hop is often missed. Converged again in cells four times as large, in r²SCAN at the lower cutoff, 13 barriers moved by 0.06 eV (root mean square; 4% of their mean), and one of them by about 20%. Another, which moves 26 atoms, didn't converge there. At the same structures, 94 r²SCAN barriers, none of them O₂'s, differed in VASP by 0.05 eV (root mean square; 4% of their mean), and the oxide ion's by 9%. Against the RPA at the same structures, 131 barriers of F, Cl, N₂ and the oxide ion differed by 8% in r²SCAN, 4% in HSE06, 5% in DD-PBE0 and 14% in HISS (root mean squares, over their mean of 1.3 eV). These defects' prefactors weren't tested, and nor was the harmonic approximation.", "lab_check": "We know of no measured barrier or rate that is surely this defect's, so these values are unchecked.", "cell": {"atoms": "Ga12 Zn60 O78", "side_Å": 12.46, "film's_density_g/cm³": 5.27}, "site": "cell 4, site 141 (GaZn2), an O that was chosen at random, apart from its cell's others", "charges": [{"charge": "+1", "start": {"it_is": "a fluoride ion", "its_anions": [{"atom": "F", "its_metals_(and_how_many_O_each_has)": "Ga at 1.93 Å (3 O), Zn at 2.11 Å (3 O), Zn at 2.12 Å (3 O)", "Bader_charge_e": -0.79}]}, "search": "18 relaxations at neighbouring places, 11 NEBs and 12 saddles, some of which may be the same", "hops": [{"hop": "F moves to another place", "its_move_Å": 2.89, "its_metals": {"kept": "Zn", "lost": "GaZn", "gained": "Zn2"}, "from_its_site_at_the_start_and_the_end_Å": [0.2, 2.7], "an_O_ends_within_1_Å_of_where_it_was": false, "saddles_on_the_way": 1, "film's_change": {"furthest_move": "F by 2.89 Å", "move_over_0.5_Å": "1 F, 2 Zn, 1 Ga and 1 O", "bonds_broken": "2 Zn–O", "bonds_made": "1 Ga–O and 1 Zn–O"}, "saddle": {"its_unstable_mode_moves_most": "F", "its_anions": [{"atom": "F", "its_metals_(and_how_many_O_each_has)": "Zn at 1.94 Å (3 O), Zn at 2.48 Å (4 O)", "Bader_charge_e": -0.79}], "atoms_within_3.5_Å_of_the_moving_F_xyz": "F 0.00 0.00 0.00; Zn 0.36 1.41 1.28; Zn 0.91 -2.21 -0.66; Zn -2.58 0.50 -0.45; O -0.50 0.43 2.75; O -2.10 -0.56 -1.86; O 0.82 -1.46 -2.51; O 1.07 2.82 0.09; Zn -0.52 -0.18 -3.01; O -0.85 -3.00 -0.08; O 0.81 -2.23 2.45", "imaginary_wavenumber_cm⁻¹": 136}, "end": {"it_is": "a fluoride ion", "its_anions": [{"atom": "F", "its_metals_(and_how_many_O_each_has)": "Zn at 2.00 Å (3 O), Zn at 2.06 Å (3 O), Zn at 2.41 Å (4 O)", "Bader_charge_e": -0.79}]}, "end_over_the_start_eV": {"r²SCAN": 0.35, "HSE06": 0.31, "DD-PBE0": 0.34, "HISS": 0.41, "HSE06, relaxed": 0.31}, "barrier_eV": {"r²SCAN": 0.73, "HSE06": 0.68, "DD-PBE0": 0.73, "HISS": 0.84, "HSE06, relaxed": 0.69}, "barrier's_range_across_methods": {"eV": 0.16, "percent_of_their_mean": 21}, "zero-point_change_eV": -0.06, "rates": {"100 °C": {"prefactor_THz": 270.0, "log10_of_the_rate_per_second": {"r²SCAN": 4.5, "HSE06": 5.2, "DD-PBE0": 4.5, "HISS": 3.1, "HSE06, relaxed": 5.2}, "range_in_decades": 2.1}, "250 °C": {"prefactor_THz": 230.0, "log10_of_the_rate_per_second": {"r²SCAN": 7.3, "HSE06": 7.8, "DD-PBE0": 7.3, "HISS": 6.3, "HSE06, relaxed": 7.8}, "range_in_decades": 1.5}, "400 °C": {"prefactor_THz": 210.0, "log10_of_the_rate_per_second": {"r²SCAN": 8.8, "HSE06": 9.2, "DD-PBE0": 8.8, "HISS": 8.0, "HSE06, relaxed": 9.2}, "range_in_decades": 1.2}}}], "barriers_of_the_other_hops_that_were_found,_in_r²SCAN_at_the_lower_cutoff_eV": [0.88, 1.82]}], "note_on_the_runs": "A run of rough relaxations has up to four, with the time of all and the steps of the longest.", "run_times": ["rough r²SCAN relaxations of a search, in our DFT code, 5 runs (150 atoms): 289 to 814 s each on 4 vCPUs (AMD EPYC, AMD EPYC 9755, Intel Xeon).", "rough r²SCAN bands, with their saddles and descents, in our DFT code, 11 runs (150 atoms): 258 to 4,122 s each on 4 vCPUs (AMD EPYC, AMD EPYC 9755, Intel Xeon).", "r²SCAN saddle search and single point, in our DFT code (150 atoms): 208 s on 8 vCPUs (AMD EPYC 9755).", "single points in HSE06, DD-PBE0, HISS, with the search for lower states, in our DFT code, 2 runs (150 atoms): 35 to 41 s each on one H100.", "HSE06 saddle search and single point, in our DFT code (150 atoms): 32 s on one H100.", "r²SCAN relaxation and single point, in our DFT code (150 atoms): 223 s on 8 vCPUs (AMD EPYC 9755).", "HSE06 relaxation and single point, in our DFT code (150 atoms): 21 s on one H100.", "the whole cell's rough r²SCAN force constants, by finite differences, in our DFT code, 2 runs (150 atoms): 156 to 208 s each on one H100."]}